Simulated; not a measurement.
{"formula": "NiIn2Te4", "space_group": "P1", "property": "magnetic ground state among collinear orders", "method": {"name": "r²SCAN+rVV10", "program": "dft", "known_error": "On metals of V to Ni other than oxides and halides in our tests, it told rightly whether a magnet has a net moment or is an antiferromagnet in 82 of 96, made strong magnets' net moments 14% too large on average, and gave moments to 13 of 22 that have no magnetic order. Its competing phases and elements may have used any of our builds. Put on one zero, their energies agreed within 0.13 meV per atom in nine of ten, but about one magnetic run in fifty ended in another state."}, "notes": ["The moments are spins alone, and a site's is that within a sphere whose radius is about 0.4 of its atom's shortest bond.", "A label such as Te4 counts that element's sites, in the structure's order.", "The values with spin–orbit coupling rest on a further run, with no atom moved and the spins started along c. All the others leave it out.", "Plain r²SCAN's moments in the antiferromagnetic metals that we tested were about right where the measured ones are large, but 1 to 2 μB too high where those are about 2 μB or less. Plain r²SCAN also gives moments, small or large, to many metals that have no magnetic order."], "caution": "Some of these results are doubtful; see the notes after them.", "structure": {"cell": {"a": 5.948, "b": 6.122, "c": 7.395, "alpha": 67.36, "beta": 66.56, "gamma": 89.94}, "sites": [["Ni", "1a", 0, 0, 0], ["In", "1a", 0.4732, 0.4888, 0.0056], ["In", "1a", 0.7106, 0.2287, 0.5086], ["Te", "1a", 0.0833, 0.6431, 0.2722], ["Te", "1a", 0.2992, 0.3964, 0.7336], ["Te", "1a", 0.5854, 0.0611, 0.2512], ["Te", "1a", 0.8923, 0.8633, 0.7545]], "relaxed_in": "r²SCAN+rVV10", "starting_structure": "a guess, made by putting other elements into another crystal's structure, and relaxing or resizing it with learned potentials"}, "values": {"magnetic_order": "antiferromagnetic", "kind_of_order_is_decided_in_this_method": false, "net_moment_μB_per_formula_unit": 0.0, "site_moments_μB": {"Ni": [1.18, -1.18], "Te4": [0.06, -0.06], "Te3": [0.05, -0.05], "Te1": [0.04, -0.04]}, "with_spin_orbit": {"sizes_of_spin_moments_μB": {"Ni": 1.17}}, "without_it_on_the_same_k_points": {"sizes_of_spin_moments_μB": {"Ni": 1.18}}, "list_of_orders_from_another_structure_or_filling": [{"order": "the ground state's order (spins opposed in half of the Ni–Ni pairs at 5.99 Å and half at 7.51 Å)", "energy_meV_per_magnetic_atom": -63}, {"order": "spins opposed in all of the Ni–Ni pairs at 5.99 Å and half at 7.51 Å", "energy_meV_per_magnetic_atom": -11.3}, {"order": "spins opposed in none of the Ni–Ni pairs at 5.99 Å and all at 7.51 Å", "energy_meV_per_magnetic_atom": -7.7}, {"order": "parallel spins", "energy_meV_per_magnetic_atom": 0}]}, "ground_state": {"method": "r²SCAN+rVV10", "program": "dft", "energy_above_hull_meV_per_atom": 70}, "notes_on_the_results": {"notes": ["By their coarse meshes of k-points, the list's energies can be several meV off.", "The runs in the list of orders had another structure, spin state or filling of the orbitals than the ground state, so their energies don't measure the coupling of its spins.", "The crystal's relaxation began in space group I-4 with 7 atoms in the primitive cell, and didn't keep that symmetry.", "The magnetic order is undecided, since the states that were compared may fill their orbitals differently. The values are for the one that ends lowest. Spins are parallel out to 5.95 Å, and opposed in all of the Ni–Ni pairs at 6.12 Å and in all at 7.39 Å. The spins form alternating (011) layers, 5.4 Å apart.", "This is the lowest state found from seven collinear starts. The list's distances and energies, per Ni, are from rougher runs with fewer k-points, on the structure to which parallel spins first relaxed. With the two compared states relaxed and with the full k-points, this state lies 39 meV per Ni below parallel spins. The list leaves out the state without moments, which lies at +151.", "This order drops a symmetry axis through the Ni ions, whose partly filled d level can then take a filling of its orbitals that parallel spins may have missed. So its difference from parallel spins may not be a coupling of the spins, and the order is in doubt.", "Parallel spins gain 112 meV per Ni on leaving the crystal's symmetry, under which the electrons share a degenerate level's orbitals equally. That comes from filling some of those orbitals rather than others, together with the distortion, and mostly from the filling if the atoms hardly move. The comparison of the orders allows for it.", "The ground state's bands, in r²SCAN+rVV10, touch or overlap only slightly, and that functional can close a real gap."]}}